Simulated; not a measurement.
{"reaction": "Ni(CO)3 + SiH2Cl2 → Ni(SiH2Cl)Cl(CO)3", "what": "Oxidative addition in the gas: the metal inserts into the Si–Cl bond of SiH2Cl2.", "about": "One reaction of two uncharged molecules in the gas. The first is a precursor for atomic layer or chemical vapour deposition, a fragment of one or the product of its earlier exchanges, and the other a co-reactant, etchant, by-product or radical that it may meet. Such reactions run where doses overlap, and are only analogues of those on a surface. The reaction was listed by rule, so the same pair may react faster in another way, and its molecules may never have been made. Each is taken as a monomer, though some, such as BH3 and many of Al's, dimerise. Formulas show which atoms are joined, and no multiple bonds.", "method": {"program": "PySCF 2.15.1, in Gaussian basis sets with density fitting. Elements beyond Kr have scalar-relativistic core potentials, and lighter ones no relativity.", "search": "The learned potential OrbMol-v2 searched each molecule's shapes, conformers and spins. It sought the path from random guesses with the bonds half made, and by drawing the free molecules together, and followed each saddle down on both sides. Isomers of one complex are taken to interconvert freely.", "structures": "The lowest few forms of each molecule and the lowest path's saddles were relaxed in ωB97X-D3(BJ), in def2-TZVP with def2-SVP on C and H. So were that path's intermediates, and the reactants' complex and the deepest one where the potential binds them by over 34 kJ/mol, in one whole spin. That functional also gave the harmonic vibrations (by finite differences), the dipoles, the Mayer bond orders and the Hirshfeld charges, whose free atoms are spherical, spin-restricted Hartree–Fock ones.", "energies": "Single points on those structures in def2-TZVPD, with no counterpoise correction. ωB97M-V is the main method, and each molecule has the spin that is lowest in it. Open shells are unrestricted, and so is a singlet saddle, pair's complex or molecule with a partly filled d shell, where ωB97X-D3(BJ) finds that lower. Those states were tested for stability only in that functional, from which the others start. The d⁰ molecules of Cr, Ru and Os were tested too, unless a doubt says otherwise, but are taken as open shells only where all four functionals prefer that by 8 kJ/mol or more, since exact exchange favours it. Other singlet molecules are restricted and untested. r²SCAN has no exact exchange, and usually puts barriers too low. Spin–orbit coupling is left out, but for the levels of free O, OH and halogen atoms, which are from separate first-order PBE0 runs in our DFT code.", "CCSD(T)": "On restricted Hartree–Fock orbitals with a frozen core, in def2-TZVPP, plus MP2's change on going to def2-QZVPP. It isn't extrapolated to a complete basis. Transition metals' outer s and p shells, and the d shells of Ga to Br and In to I, are correlated in these valence bases with no counterpoise correction, which overbinds their saddles and complexes (by up to 26 kJ/mol, or 39%, in a few tests in MP2).", "thermal_terms": "Ideal gases at 1 bar, of rigid rotors with unscaled harmonic vibrations, each in one conformer. The entropy of modes under about 100 cm⁻¹ is damped by Grimme's formula. All the methods share these terms.", "rates": "Transition-state theory from the free reactants over each saddle, with Eckart's tunnelling. That is in series with their meeting, as hard spheres 5 Å across, and with the products' parting, by detailed balance with such a meeting (or for a single product, with its falling apart at kT/h). They're forward rates, in the limit of high pressure, with any complex in a steady state. An error of 10 kJ/mol changes one eightfold at 300 °C. The shared entropies' error can be tenfold too, and isn't in the spread."}, "known_errors": ["Against measurements on small molecules, ωB97M-V missed three of our five marks. Its reaction enthalpies are off by 7 kJ/mol on average (8%) in 27 cases with no transition metal, which passed, and by 20 (24%) in 14 with one, which missed. Its 16 rates of abstraction are off threefold on average, which passed. Its 12 other rates are off twentyfold, and their changes between like cases by 106%, which missed. The worst are its only two of transition metals: Ti(NMe2)4 with NH3 is ten million times too slow, for no known reason, and Fe(CO)4 with H2, which changes spin, 20,000 times too fast. Its 20 activation energies are off by 7 kJ/mol (42%), which missed. In that order CCSD(T), which lacks that Ti case, is off by 6%, 16%, elevenfold, eightfold and 21%. Four more cases have no calculated rate. Nearly all the rates are of silanes and germanes, and none is of Mo, W, Ru, Rh or Ir, nor of an exchange between centres, a silylation, an addition to an oxo or a transfer of O.", "In 47 random cases with a rate, most of them small, a separate search from other random starts gave one over ten times higher in 1 (2%), by 300,000 times, and over ten times lower in 2.", "DFT refines only the potential's lowest saddle for a stage, unless that fails. "], "molecules": {"Ni(CO)3": {"spin": "singlet", "charges_e": ["Ni -0.04"], "dipole_D": 0.0, "symmetry_number": 6}, "SiH2Cl2": {"spin": "singlet", "reacting_bonds": ["Si–Cl 2.04 Å, order 1.18"], "charges_e": ["Si +0.35"], "dipole_D": 1.23, "symmetry_number": 2}, "Ni(SiH2Cl)Cl(CO)3": {"spin": "singlet", "reacting_bonds": ["Ni–Si 2.24 Å, order 0.82", "Ni–Cl 2.23 Å, order 0.88"], "charges_e": ["Ni -0.04"], "dipole_D": 3.65, "symmetry_number": 1}}, "the_parted_bond_in_the_product": "Si–Cl 4.47 Å, order 0.05", "reaction_enthalpy_at_298_K_kJ_mol": {"ωB97M-V": 61.0, "PW6B95-D3(BJ)": 66.9, "PBE0-D3(BJ)": 60.3, "r²SCAN-D4": 50.2, "CCSD(T)": 48.4, "range": "18.5 kJ/mol, 32% of their mean size", "signs": "agree"}, "of_which_zero_point_kJ_mol": 3.2, "reaction_entropy_at_298_K_J_mol_K": -158.4, "ωB97M-V_reaction_free_energy_at_1_bar_kJ_mol": {"100 °C": 121.1, "200 °C": 138.2, "300 °C": 155.2, "400 °C": 172.2}, "paths": [{"whole_spin": "singlet", "tries": 192, "path": "The lowest found. A lower one may exist.", "stages": [{"saddle_between": "the reactants' complex and the product, by descents in DFT", "imaginary_mode_cm-1": "52i", "enthalpy_over_the_free_reactants_at_298_K_kJ_mol": {"ωB97M-V": 103.6, "PW6B95-D3(BJ)": 104.7, "PBE0-D3(BJ)": 97.9, "r²SCAN-D4": 92.5, "CCSD(T)": 92.4, "range": "12.3 kJ/mol, 13% of their mean size", "signs": "agree"}, "of_which_zero_point_kJ_mol": 4.8, "entropy_at_298_K_J_mol_K": -170.3, "parting": ["Si–Cl 3.74 Å, order 0.03"], "forming": ["Ni–Si 2.29 Å, order 0.77", "Ni–Cl 2.29 Å, order 0.75"], "other_bonds_between_the_two": ["C–Si 2.65 Å, order 0.17", "C–Si 2.67 Å, order 0.18"], "charge_on_the_first_reactants_atoms_e": 0.33, "structure_Å": "Ni 0.00 0.00 0.00; C 0.62 -1.01 -1.36; O 1.08 -1.70 -2.13; C -0.84 -1.39 1.01; O -1.25 -2.21 1.67; C -0.66 1.40 0.90; O -1.00 2.24 1.58; Cl 2.01 1.74 -2.32; Si 0.08 1.57 -1.66; H -0.78 1.16 -2.79; H -0.34 2.92 -1.21; Cl 1.96 0.01 1.18"}], "lowest_complexes_found": [{"what": "the reactants' complex", "enthalpy_over_the_free_reactants_at_298_K_kJ_mol": {"ωB97M-V": -27.0, "PW6B95-D3(BJ)": -16.9, "PBE0-D3(BJ)": -28.2, "r²SCAN-D4": -39.1, "range": "22.2 kJ/mol, 80% of their mean size", "signs": "agree"}, "entropy_at_298_K_J_mol_K": -154.5, "parting": ["Si–Cl 2.07 Å, order 1.12"], "forming": ["Ni–Si 2.32 Å, order 0.59", "Ni–Cl 3.37 Å, order 0.04"], "other_bonds_between_the_two": ["Ni–H 1.54 Å, order 0.41"], "charge_on_the_first_reactants_atoms_e": 0.08}, {"what": "an intermediate with both the old and the new bonds, off the path that was found", "enthalpy_over_the_free_reactants_at_298_K_kJ_mol": {"ωB97M-V": 30.7, "PW6B95-D3(BJ)": 33.0, "PBE0-D3(BJ)": 29.6, "r²SCAN-D4": 21.8, "range": "11.2 kJ/mol, 39% of their mean size", "signs": "agree"}, "entropy_at_298_K_J_mol_K": -165.1, "parting": ["Si–Cl 2.33 Å, order 0.62"], "forming": ["Ni–Si 2.31 Å, order 0.60", "Ni–Cl 2.27 Å, order 0.54"], "charge_on_the_first_reactants_atoms_e": 0.22}]}], "rates": {"°C": [100, 200, 300, 400], "log10_rate_constant_cm3_per_molecule_and_s": {"ωB97M-V": [-29.9, -26.7, -24.6, -23.1], "PW6B95-D3(BJ)": [-30.0, -26.8, -24.7, -23.2], "PBE0-D3(BJ)": [-29.1, -26.1, -24.1, -22.7], "r²SCAN-D4": [-28.3, -25.5, -23.6, -22.3], "CCSD(T)": [-28.3, -25.5, -23.6, -22.2], "range": [1.7, 1.3, 1.1, 1.0]}, "ωB97M-V_log10_chance_per_collision": [-20.3, -17.2, -15.2, -13.7], "ωB97M-V_limited_at_300_°C_by": "a saddle", "ωB97M-V_tunnelling_factor_at_the_highest_saddle": [1.0, 1.0, 1.0, 1.0]}, "doubts": ["A single product has to lose its energy in collisions, so at a reactor's low pressure the rate can be far lower, or the product may fall apart in another way.", "Some of these results are doubtful; see the notes after them."], "notes_on_the_results": {"doubts": ["CCSD(T) is unsure for Ni(SiH2Cl)Cl(CO)3, whose T1 diagnostic is 0.048.", "In ωB97X-D3(BJ) Ni(SiH2Cl)Cl(CO)3 has a singlet form at least 80 kJ/mol lower, in which a new Cl–Si bond has formed, so it may not last.", "CCSD(T) is unsure for the singlet saddle, whose T1 diagnostic is 0.049."]}, "run_times": ["search over shapes, conformers and spins, with the learned potential OrbMol-v2, 3 runs (5 to 12 atoms): 13 to 71 s each on 4 vCPUs (AMD EPYC, Intel Xeon).", "ωB97X-D3(BJ) relaxations and vibrations, and single points in four functionals, in PySCF (7 atoms): 214 s on 8 vCPUs (Intel Xeon).", "ωB97X-D3(BJ) relaxations and vibrations, and single points in four functionals, in PySCF (5 atoms): 66 s on 4 vCPUs (AMD EPYC).", "ωB97X-D3(BJ) relaxations and vibrations, and single points in four functionals, in PySCF (12 atoms): 2,860 s on 16 vCPUs (Intel Xeon).", "search for a reaction's path, with the learned potential OrbMol-v2, 2 runs (12 atoms): 332 to 750 s each on 16 vCPUs (AMD EPYC).", "ωB97X-D3(BJ) saddle search and vibrations, and single points in four functionals, in PySCF, 2 runs (12 atoms): 2,116 to 5,492 s each on 16 vCPUs (AMD EPYC).", "ωB97X-D3(BJ) relaxation of a complex, its vibrations, and single points in four functionals, in PySCF, 2 runs (12 atoms): 897 to 976 s each on 16 vCPUs (AMD EPYC).", "CCSD(T) in a triple-zeta basis, and MP2 in that and a quadruple-zeta one, in PySCF, 2 runs (12 atoms): 4,057 to 5,253 s each on 32 vCPUs (AMD EPYC, Intel Xeon).", "CCSD(T) in a triple-zeta basis, and MP2 in that and a quadruple-zeta one, in PySCF (7 atoms): 718 s on 16 vCPUs (AMD EPYC).", "CCSD(T) in a triple-zeta basis, and MP2 in that and a quadruple-zeta one, in PySCF (5 atoms): 63 s on 4 vCPUs (AMD EPYC)."]}